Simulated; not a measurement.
{"property": "nucleation of a metal on a surface: a small cluster, flat against heaped", "metal": "Mo", "atoms": 4, "substrate": "monolayer 1T-PtSe₂", "series": ["Mo clusters on monolayer 1T-PtSe₂, by the number of atoms", "Clusters of 4 atoms on monolayer 1T-PtSe₂, by the metal", "Clusters of 4 Mo atoms, by the substrate"], "slab": "It's one free-standing layer. Its cell has 48 atoms.", "method": "Plane-wave PAW DFT, with a dipole correction, a 2×2 k-mesh and 0.03 eV of Gaussian smearing, from which the energies are extrapolated to none. r²SCAN+rVV10 (cutoff 570 eV) chose the structures. PBEsol (420 eV) and rev-vdW-DF2 (420 eV) relaxed those again wherever they give a value, with no wider search. Each of these has its own lattice constant. HSE06+D3(BJ) (420 eV) gives single points on r²SCAN+rVV10's structures. In the DFT code each final energy had a search for lower electronic states with collinear spins, which doesn't try every magnetic order. There is no spin–orbit, zero-point or thermal term, and no vibrations were calculated. The free atom is in each method's lowest state, which needn't be the real atom's.", "search": "The learned potentials PET-MAD-S v1.6.0 and PET-OMat-S v1.0.0 (with D3) and a third one relaxed 490 random, grown and altered starts, and any that split or came within 4.3 Å of its periodic image was dropped. r²SCAN+rVV10 at 450 eV on a 1×1 k-mesh shifted off Γ began to relax 21 of their low structures, and went on with 10, of which 5 had the full settings. A potential also chose some of the relaxations' steps, but every structure here ends on DFT's own forces (at most 0.06 eV/Å, or 0.08 in the other relaxed methods).", "definitions": "A cluster is heaped if an atom sits on top of others, or stands over 1.2 Å above one and clearly further from the slab, so an upright one counts. Any other is called flat, and can be tilted, puckered or even three-dimensional. Either may be a saddle. One under which a bond of the slab has parted counts apart, as reacted. Reactions, alloying and defects weren't searched for. But for their difference, the energies are of the lower of flat and heaped, and a positive binding is a gain.", "known_errors": "This method missed our own marks against measurements. In r²SCAN+rVV10, dimers' binding on metals had a median error of 47% (0.09 eV; always guessing the measured median gives 34%), too strong in 6 of 14, with the right sign in 10 of 11 changes over 0.1 eV. Lone atoms' binding, nearly all on metals, had a median error of 26% (0.53 eV; always guessing the measured median gives 15%), too strong in 21 of 26, with the right sign in 48 of 62 changes over 0.1 eV. Whether the flat cluster of six is the lower gave the observed wetting in 50 of 59 pairs, and wrongly said 'wets' in 9 and 'does not wet' in 0, while guessing that metals alone are wetted gets 50. No nitride, silica or passivated face was among these. A search of twice the effort from another seed, on 25 random pairs of this sort, ended over 0.1 eV lower for 8 of 129 structures and as much higher for 1 (by at most 1.2 eV, or 11% of that one's binding against free atoms). It found 6 forms that the first hadn't, and missed 3. With a denser mesh (and a metal one layer thicker) or a wider sheet, the binding per atom of 12 clusters of four against free atoms moved by at most 0.09 eV (2%). Heaped less flat moved by at most 0.11 eV (10% of its mean size), but for one case whose new search missed the lowest heap, by 2.0 eV.", "doubts": ["Some of these results are doubtful; see the notes after them."], "note": "Its flat form's atoms differ in height by 1.5 Å, so that form isn't a level layer.", "energies_eV": {"heaped less flat, for the whole cluster (positive if flat is lower)": {"r²SCAN+rVV10": -0.19, "PBEsol": -0.31, "rev-vdW-DF2": 0.02, "HSE06+D3(BJ)": -0.07}, "binding per atom, against lone adatoms": {"r²SCAN+rVV10": 1.43, "PBEsol": 1.73, "rev-vdW-DF2": 1.61, "HSE06+D3(BJ)": 1.35}, "binding of the last atom, against a lone adatom": {"r²SCAN+rVV10": 1.94, "PBEsol": 2.35, "rev-vdW-DF2": 2.01}, "energy per atom over the bulk metal": {"r²SCAN+rVV10": 2.93, "PBEsol": 2.88, "rev-vdW-DF2": 2.83}, "binding per atom, against free atoms": {"r²SCAN+rVV10": 3.05, "PBEsol": 4.24, "rev-vdW-DF2": 3.93, "HSE06+D3(BJ)": 3.06}, "binding against two clusters, of 2 and 2 atoms": {"r²SCAN+rVV10": 2.82, "PBEsol": 3.36, "rev-vdW-DF2": 2.71, "HSE06+D3(BJ)": 2.49}}, "agreement_on_the_sign": {"heaped less flat, for the whole cluster (positive if flat is lower)": "too close to tell, as a value is within 0.05 eV of zero", "binding per atom, against lone adatoms": "all 4 methods agree"}, "changes_of_form": ["Of the heaped structures that r²SCAN+rVV10 followed, 5 reacted with the surface. So the one that is given may be barely stable, or a saddle."], "reacted_over_the_lowest_intact_in_r²SCAN+rVV10_eV": -7.06, "structures_in_r²SCAN+rVV10": {"surface_cell_ang": [[14.74, 0.0], [7.37, 12.76]], "flat": {"shape": "three-dimensional", "raised_atoms": 0, "distances_between_neighbours_ang": [2.15, 2.18, 2.36, 2.55, 2.99, 3.21], "each_atom's_nearest_in_the_slab_ang": ["Se 2.72", "Se 2.56", "Se 2.53, Se 2.61, Pt 2.76", "Se 2.54"], "heights_over_the_clean_slab's_highest_atom_but_H_ang": [2.4, 2.85, 1.33, 2.32], "largest_move_of_a_slab_atom_but_H_ang": 0.68, "bader_charge_e": 1.37, "atoms'_Hirshfeld_moments_muB": [0.9, -1.2, 0.9, -0.8], "moment_of_the_cell_muB": 0.0, "highest_filled_and_lowest_empty_level_on_the_mesh_from_the_vacuum_eV": [-4.28, -3.91], "binding_within_the_cluster_lifted_off_and_frozen_eV": 7.37, "binding_of_that_frozen_cluster_to_the_slab_eV": 4.65, "distance_to_its_periodic_image_ang": 11.7, "atoms_from_its_middle_ang": ["Mo -1.20 -0.88 0.17", "Mo -0.98 1.21 0.63", "Mo 1.03 0.80 -0.89", "Mo 1.15 -1.14 0.09"], "nearest_slab_atoms_ang": ["Se -1.08 1.84 -1.85", "Se 1.37 -1.71 -2.37", "Se 3.15 1.53 -2.22", "Se -2.41 -1.64 -2.14", "Pt 1.38 0.42 -3.61"]}, "heaped": {"shape": "three-dimensional", "raised_atoms": 1, "distances_between_neighbours_ang": [2.38, 2.39, 2.39, 2.91, 2.91, 2.91], "each_atom's_nearest_in_the_slab_ang": ["Se 3.46", "Se 2.44, Se 2.64, Se 2.64", "Se 2.44, Se 2.65, Se 2.65", "Se 2.44, Se 2.65, Se 2.65"], "heights_over_the_clean_slab's_highest_atom_but_H_ang": [3.03, 1.34, 1.34, 1.34], "largest_move_of_a_slab_atom_but_H_ang": 0.43, "bader_charge_e": 1.67, "atoms'_Hirshfeld_moments_muB": [-0.6, 1.5, 1.5, 1.5], "moment_of_the_cell_muB": 5.0, "work_function_eV": 4.06, "binding_within_the_cluster_lifted_off_and_frozen_eV": 5.45, "binding_of_that_frozen_cluster_to_the_slab_eV": 6.77, "distance_to_its_periodic_image_ang": 11.8, "atoms_from_its_middle_ang": ["Mo 0.00 0.00 1.27", "Mo -1.46 -0.84 -0.42", "Mo 0.00 1.68 -0.42", "Mo 1.46 -0.84 -0.42"], "nearest_slab_atoms_ang": ["Se 0.00 0.00 -2.19", "Se -1.84 -3.10 -1.75", "Se -3.60 -0.04 -1.75", "Se 3.60 -0.04 -1.75", "Se 1.76 3.14 -1.75", "Se 1.84 -3.10 -1.75", "Se -1.77 3.14 -1.75", "Pt -1.92 -1.11 -3.35", "Pt 1.92 -1.11 -3.35", "Pt 0.00 2.22 -3.35"]}, "reacted": {"shape": "three-dimensional", "distances_between_neighbours_ang": [2.5, 2.6, 2.73, 2.8, 2.87], "each_atom's_nearest_in_the_slab_ang": ["Se 2.52, Se 2.53, Se 2.53, Pt 2.70, Se 2.77, Pt 2.78", "Se 2.43, Se 2.51, Se 2.53, Pt 2.63", "Se 2.55, Se 2.55, Se 2.61, Pt 2.62, Se 2.73, Pt 2.78", "Se 2.45, Se 2.49, Se 2.58, Pt 2.69, Pt 2.70, Se 2.79"], "heights_over_the_clean_slab's_highest_atom_but_H_ang": [0.06, 0.79, -0.45, 0.0], "slab_bonds_parted": {"Pt–Se": 7}, "largest_move_of_a_slab_atom_but_H_ang": 2.11, "bader_charge_e": 3.93, "atoms'_Hirshfeld_moments_muB": [0.4, 0.0, 1.0, 0.0], "moment_of_the_cell_muB": 2.0, "highest_filled_and_lowest_empty_level_on_the_mesh_from_the_vacuum_eV": [-5.11, -4.88], "distance_to_its_periodic_image_ang": 10.7, "atoms_from_its_middle_ang": ["Mo 0.58 1.34 -0.04", "Mo -0.39 -0.96 0.69", "Mo -2.17 0.70 -0.55", "Mo 1.98 -1.08 -0.10"], "nearest_slab_atoms_ang": ["Se 1.25 -2.23 1.94", "Se 3.03 1.07 0.56", "Se -1.18 1.18 1.75", "Se -2.64 -1.92 0.04", "Se 0.74 1.89 -2.51", "Se -2.85 1.97 -2.66", "Se 2.52 -1.13 -2.62", "Se -4.74 0.94 -0.11", "Pt -3.68 -0.88 -2.00", "Pt 0.03 -0.55 -1.87", "Pt 2.66 -3.31 -1.46", "Se 0.79 4.10 0.09", "Pt -1.08 3.13 -1.37", "Se 4.51 -2.27 -0.07", "Pt 2.65 3.08 -1.26", "Pt 4.50 -0.08 -1.33", "Pt -1.14 -3.16 -1.63"]}}, "states_in_HSE06+D3(BJ)": {"flat": {"moment_of_the_cell_muB": 0.0, "highest_filled_and_lowest_empty_level_on_the_mesh_from_the_vacuum_eV": [-4.47, -3.71]}, "heaped": {"moment_of_the_cell_muB": 6.0, "highest_filled_and_lowest_empty_level_on_the_mesh_from_the_vacuum_eV": [-4.06, -3.93]}, "clean slab": {"band_edges_from_the_vacuum_on_a_3x3_mesh_through_Gamma_eV": [-6.08, -4.12]}, "D3's_part_of_heaped_less_flat_which_can_jump_with_coordination_eV": -0.32}, "lone_adatom": {"binding_against_the_free_atom_eV": {"r²SCAN+rVV10": 1.63, "PBEsol": 2.51, "rev-vdW-DF2": 2.32, "HSE06+D3(BJ)": 1.71}, "in_r²SCAN+rVV10": {"each_atom's_nearest_in_the_slab_ang": ["Se 2.58, Se 2.58, Se 2.58, Pt 2.91"], "heights_over_the_clean_slab's_highest_atom_but_H_ang": [1.51], "largest_move_of_a_slab_atom_but_H_ang": 0.08, "bader_charge_e": 0.76, "atoms'_Hirshfeld_moments_muB": [3.8], "moment_of_the_cell_muB": 4.5, "work_function_eV": 4.24}}, "free_atom's_unpaired_electrons": {"r²SCAN+rVV10": 6.0, "PBEsol": 6.0, "rev-vdW-DF2": 6.0, "HSE06+D3(BJ)": 6.0}, "bulk_metal_cohesive_energy_eV": {"r²SCAN+rVV10": 5.99, "PBEsol": 7.12, "rev-vdW-DF2": 6.76}, "clean_slab_in_r²SCAN+rVV10": {"band_edges_from_the_vacuum_on_a_3x3_mesh_through_Gamma_eV": [-5.95, -4.36]}, "other_runs": "Those of the lone adatom, the clean slab and the other references are in this pair's record of two atoms, and each smaller cluster's in its own.", "notes_on_the_results": {"doubts": ["With 1, 2, 3 and 4 Mo a reacted structure lies lower in r²SCAN+rVV10, so the intact ones that the energies use are only metastable.", "The program questioned the state or energy of the lone adatom in PBEsol (reoriented_spins), the lone adatom in HSE06+D3(BJ) (excitonic_instability), the flat cluster in HSE06+D3(BJ) (dispersion_reference_change) and the heaped cluster in HSE06+D3(BJ) (changed_filling, dispersion_reference_change)."]}, "run_times": ["relaxations with a learned potential, and not DFT, 5 runs (52 atoms): 1 to 24 s each on one shared H100.", "search for a cluster's structures on the learned potential PET-MAD-S v1.6.0 (52 atoms): 356 s on 8 vCPUs (AMD EPYC).", "search for a cluster's structures on the learned potential PET-OMat-S v1.0.0 (52 atoms): 327 s on 8 vCPUs (AMD EPYC).", "r²SCAN+rVV10 points of a first look at a cluster, in the DFT code, 11 runs (52 atoms): 303 to 1,218 s each on 8 vCPUs (AMD EPYC, Intel Xeon).", "r²SCAN+rVV10 points of a first look at a cluster (first steps chosen on PET-MAD-S v1.6.0, corrected to them), in the DFT code, 4 runs (52 atoms): 658 to 1,400 s each on 8 vCPUs (AMD EPYC, Intel Xeon).", "r²SCAN+rVV10 points of a first look at a cluster (first steps chosen on PET-OMat-S v1.0.0, corrected to them), in the DFT code, 6 runs (52 atoms): 432 to 1,187 s each on 8 vCPUs (AMD EPYC, AMD EPYC 9755, Intel Xeon).", "r²SCAN+rVV10 points that relax a cluster (first steps chosen on PET-MAD-S v1.6.0, corrected to them), in the DFT code, 2 runs (52 atoms): 1,190 to 1,396 s each on 8 vCPUs (AMD EPYC, Intel Xeon).", "r²SCAN+rVV10 points that relax a cluster, in the DFT code, 4 runs (52 atoms): 406 to 2,603 s each on 8 vCPUs (AMD EPYC, AMD EPYC 9755, Intel Xeon).", "r²SCAN+rVV10 points that relax a cluster (first steps chosen on PET-OMat-S v1.0.0, corrected to them), in the DFT code, 4 runs (52 atoms): 112 to 1,882 s each on 8 vCPUs (AMD EPYC, Intel Xeon).", "r²SCAN+rVV10 points that relax a cluster, with the search for lower states (first steps chosen on PET-MAD-S v1.6.0, corrected to them), in the DFT code, 2 runs (52 atoms): 1,314 to 1,851 s each on 16 vCPUs (AMD EPYC).", "r²SCAN+rVV10 points that relax a cluster, with the search for lower states, in the DFT code, 2 runs (52 atoms): 1,738 to 2,491 s each on 16 vCPUs (Intel Xeon).", "r²SCAN+rVV10 points that relax a cluster, with the search for lower states (first steps chosen on PET-OMat-S v1.0.0, corrected to them), in the DFT code (52 atoms): 1,124 s on 16 vCPUs (Intel Xeon).", "PBEsol points that relax a cluster, with the search for lower states (first steps chosen on PET-MAD-S v1.6.0, corrected to them), in the DFT code (52 atoms): 770 s on 16 vCPUs (Intel Xeon).", "rev-vdW-DF2 points that relax a cluster, with the search for lower states (first steps chosen on PET-MAD-S v1.6.0, corrected to them), in the DFT code (52 atoms): 284 s on 16 vCPUs (AMD EPYC).", "HSE06+D3(BJ) single point of a cluster on its slab, with the search for lower states, in the DFT code, 2 runs (52 atoms): 3,702 to 5,442 s each on 32 vCPUs (Intel Xeon).", "r²SCAN+rVV10 single points of a cluster lifted off its slab, with the search for lower states, in the DFT code, 2 runs (4 atoms): 304 to 1,583 s each on 8 vCPUs (AMD EPYC 9755).", "PBEsol points that relax a cluster, with the search for lower states, in the DFT code (52 atoms): 471 s on 16 vCPUs (AMD EPYC).", "rev-vdW-DF2 points that relax a cluster, with the search for lower states, in the DFT code (52 atoms): 728 s on 16 vCPUs (AMD EPYC)."]}